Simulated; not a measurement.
{"material": "P6/mmm TaB₂(0001) on I4mm BaSrTi₂O₆(100) [perovskite (110)]", "family": "metals on semiconductors and insulators", "design": {"substrate": "BaSrTi2O6", "film": "TaB2", "fit": 1}, "method": "One abrupt interface between two stoichiometric slabs in vacuum, at 0 K, with the film strained to the substrate. Indices are on the axes of each space group's standard setting. Each crystal was relaxed beforehand in r²SCAN+rVV10 in VASP. The learned potential PET-MAD ranked its faces and endings, and with D3 chose the arrangement, and but for magnetic metals and some other magnets set the film's thinning and inner displacements and each slab's far face, which DFT holds as they are. r²SCAN+rVV10 in our DFT code (PAW, 480 eV, dipole correction) relaxed up to 6 Å on each side of the interface, and the same atoms of each slab alone, for up to three pairs of endings. The values are those of the pair with the highest work of separation less the cost of its two cuts, which is the potential's less what the bare slabs gain in DFT. Band edges are those of the unstrained bulk crystals in HSE06, plus any spin–orbit shift from r²SCAN in VASP, lined up by the atoms' potentials in each slab's middle, and followed to the interface along any field there.", "check_against_measurements": {"summary": "The barriers were compared with published measurements on 249 pairs, whatever face was measured and with a pair's two barriers related by its measured gap, and were 0.45 eV off for electrons and 0.53 for holes (root mean square), with the largest misses on wide gaps. Their differences between two substrates under one metal beat predicting none, though for electrons only narrowly without the gaps of over 5 eV, but those between two metals on one substrate didn't: they were 0.44 eV off against 0.38, though 70% of those measured at 0.2 eV or more had the right sign. The works were compared with those of 62 pairs, mostly from liquid drops on ceramics or glass and then raised by 28% (the median by which the solid metals' calculated surface energies exceed their liquids' measured surface tensions), and were 0.76 J/m² too high on average, most of all on nitrides, SiC and diamond, and their differences were worse than predicting none (1.04 against 0.54 J/m²). The dipole is unchecked. Where two metals' barriers were calculated to differ by 0.65 eV or more, the measured difference was typically a third of that, so a ranking of metals is the calculation's, and may not hold in real contacts. The 25 electron barriers that were calculated at 0.6 eV or less, with 1.5 eV or more for holes, were 0.5 eV too low on average. About a fifth of the library was added after this comparison: most of its magnets, ordered alloys and semimetals, every crystal of over 24 atoms, and those with Pr, Nd or a noble gas. Eleven electron barriers with those metals, seven of them Cr's, were then 0.77 eV off, or 0.43 without Cr on BN, which was 2.2 eV too low. Three more were stopped unfinished.", "properties": {"electron barrier": {"bar": "missed, with an error in a change of substrate of 0.63 eV, against a bar of 0.40 and 1.31 for predicting no change", "least_change_taken_as_resolved": "0.65 eV"}, "hole barrier": {"bar": "missed, with an error in a change of substrate of 0.80 eV, against a bar of 0.40 and 1.71 for predicting no change", "least_change_taken_as_resolved": "0.8 eV"}}, "failed": {"a barrier's change between two metals on one substrate": "an error of 0.44 eV, against a bar of 0.40 and 0.38 for predicting no change", "work of separation": "an error in a change of 1.04 J/m², against a bar of 0.45 and 0.54 for predicting no change"}}, "known_limit": "Against measurements of liquid metals on crystals with a gap, this method's works of separation did worse than predicting no change. They are those of ideal, clean faces, and can be many times the measured ones, above all on diamond, SiC and nitrides. Our DFT code often warns that a k-mesh, which is shifted off Γ, lacks the crystal's symmetry. For 107 bulk crystals with that warning, the HSE06 gaps were within 0.1 eV of VASP's. Its effect on the slabs is untested.", "warnings": ["BaSrTi₂O₆ is a small ordered cell, which stands for a crystal whose mixed atoms are usually disordered. Its gap and band edges may differ from a random one's by a few tenths of an eV.", "Nothing tests how far the two crystals would react in time, or whether this interface could be grown. Other faces, endings or oxygen contents can give very different values."], "caution": "Some of these results are doubtful; see the notes after them.", "substrate": {"formula": "BaSrTi2O6", "space_group": "I4mm", "lattice_lengths_A": [5.577, 5.577, 7.928], "face": "(100)", "cells_in_the_ending": 1, "outer_planes_before_relaxing": "O₂, BaSrTi₂O₂ at 1.4 Å, O₄ at 2.8 Å (the cut goes through a plane of O₄, and leaves it partly filled, with O₂)", "on_the_relaxed_bare_face": "each element's outermost atom lies at a depth of 0.0 Å for O, 0.9 Å for Ba, 1.1 Å for Sr and 1.2 Å for Ti", "hse06_gap_eV": 3.31, "r2scan_rvv10_gap_without_spin_orbit_coupling_eV": 2.23, "spin_orbit_coupling_included": true, "bare_ionisation_energy_eV": 7.02, "bare_electron_affinity_eV": 3.72}, "film": {"formula": "TaB2", "space_group": "P6/mmm", "lattice_lengths_A": [3.082, 3.082, 3.31], "face": "(0001)", "cells_in_the_ending": 1, "outer_planes_before_relaxing": "Ta, B₂ at 1.7 Å", "on_the_relaxed_bare_face": "each element's outermost atom lies at a depth of 0.0 Å for Ta and 1.5 Å for B", "note": "The lattice lengths are the unstrained crystal's, and the bare levels the strained film's.", "bare_work_function_eV": 4.9}, "fit": "11 cells of TaB₂(0001) on 2 of BaSrTi₂O₆(100), with [5-4-10] along [001], in 88.4 Å² and 272 atoms; the film is strained by +1.9% and −4.1% in the plane and +1.1% along its normal", "values": {"electron_barrier_eV": 0.08, "hole_barrier_eV": 3.22, "work_of_separation_J_per_m2": 2.12, "shortest_distance_across_A": 2.14, "interface_dipole_eV": 1.1}, "standard_errors": {"electron_barrier_eV": 0.2, "hole_barrier_eV": 0.2, "interface_dipole_eV": 0.2}, "definitions": {"electron_barrier_eV": "The substrate's conduction edge less the Fermi level.", "hole_barrier_eV": "The Fermi level less the substrate's valence edge.", "work_of_separation_J_per_m2": "The energy to part the interface into two relaxed slabs, with the film still strained.", "shortest_distance_across_A": "The shortest distance between an atom of the substrate and one of the film.", "interface_dipole_eV": "How far joining raises the film's levels against the substrate's, from where a common vacuum level puts them.", "standard_errors": "Rough allowances for tied endings, a field in a slab, charge in r²SCAN's bands or a semimetal's gap on the k-mesh. They aren't statistical, and leave out the method's own error."}, "search": ["the learned potential PET-MAD, with D3's dispersion, relaxed 32 placings of 2 pairs of endings, and has a work of separation of 2.36 J/m² for this one", "BaSrTi₂O₆ ends, before relaxing and in one cell of its face, in O₂, BaSrTi₂O₂ at 1.4 Å, O₄ at 2.8 Å (the cut goes through a plane of O₄, and leaves it partly filled, with O₂)", "TaB₂ ends, before relaxing and in one cell of its face, in Ta, B₂ at 1.7 Å", "BaSrTi₂O₆'s indices are on its ordered cell's axes, and its (100) is the (110) face of its parent perovskite"], "other_endings": ["in the same DFT with TaB₂ ending in B₂, Ta at 1.7 Å, which ranks 1.04 J/m² behind: electron barrier 0.06 eV, hole barrier 3.24 eV, dipole +2.54 eV and work of separation 1.02 J/m², with a bare work function of 6.32 eV for TaB₂ and B–O nearest across (its joined cell's furthest atom, of O, moved 0.76 Å; less sure, for charge in r²SCAN's own bands)"], "bonding": "shortest distance across 2.14 Å (Ta–O, the film's atom first); contacts within 1.17 times their covalent radii and 0.7 Å of both atoms' shortest: Ta–O 15.8 per nm² at 2.14–2.24 Å", "structure": {"cell_A": [[0.0, 7.928, 0.0], [-11.154, 0.0, 0.0], [0.0, 0.0, 46.08]], "symbols": "O O Ba Sr Ti Ti O O O O O O Ba Sr Ti Ti O O O O O O Ba Sr Ti Ti O O O O O O Ba Sr Ti Ti O O O O O O Ba Sr Ti Ti O O O O O O Ba Sr Ti Ti O O O O O O Ba Sr Ti Ti O O O O O O Ba Sr Ti Ti O O O O O O Ba Sr Ti Ti O O O O O O Ba Sr Ti Ti O O O O O O Ba Sr Ti Ti O O O O O O Ba Sr Ti Ti O O O O O O Ba Sr Ti Ti O O O O O O Ba Sr Ti Ti O O O O B B Ta B B Ta B B Ta B B Ta B B Ta B B Ta B B Ta B B Ta B B Ta B B Ta B B Ta B B Ta B B Ta B B Ta B B Ta B B Ta B B Ta B B Ta B B Ta B B Ta B B Ta B B Ta B B Ta B B Ta B B Ta B B Ta B B Ta B B Ta B B Ta B B Ta B B Ta B B Ta B B Ta B B Ta B B Ta B B Ta B B Ta B B Ta B B Ta B B Ta B B Ta B B Ta B B Ta B B Ta", "substrate_atoms": 140, "positions_from_the_learned_potential_A": [[-4.37, 2.05, 6.95], [-1.24, 5.78, 6.95], [-5.58, 7.88, 7.88], [-5.61, 3.92, 8.12], [-2.54, 5.9, 8.12], [-3.07, 1.96, 8.11], [-2.81, 7.87, 8.0], [-2.77, 3.89, 8.11], [-1.52, 5.95, 9.61], [-4.36, 5.86, 9.31], [-4.08, 1.87, 9.6], [-1.24, 1.91, 9.33], [-2.8, 3.93, 10.88], [-2.78, 7.92, 10.87], [-5.64, 1.98, 10.84], [-5.52, 5.98, 10.84], [-5.59, 3.87, 10.83], [-5.56, 7.84, 10.85], [-4.18, 1.91, 12.24], [-1.4, 1.91, 12.24], [-1.39, 5.87, 12.25], [-4.19, 5.87, 12.25], [-5.58, 7.89, 13.64], [-5.58, 3.95, 13.64], [-2.79, 5.95, 13.64], [-2.79, 1.98, 13.64], [-2.79, 7.84, 13.64], [-2.79, 3.88, 13.64], [-1.39, 5.87, 15.03], [-4.19, 5.87, 15.03], [-4.18, 1.91, 15.04], [-1.4, 1.91, 15.04], [-2.79, 3.93, 16.43], [-2.79, 7.92, 16.43], [-5.58, 1.98, 16.43], [-5.58, 5.95, 16.43], [-5.58, 3.88, 16.43], [-5.58, 7.84, 16.43], [-4.18, 1.91, 17.82], [-1.4, 1.91, 17.82], [-1.39, 5.87, 17.83], [-4.19, 5.87, 17.83], [-5.58, 7.89, 19.22], [-5.58, 3.95, 19.22], [-2.79, 5.95, 19.22], [-2.79, 1.98, 19.22], [-2.79, 7.84, 19.22], [-2.79, 3.88, 19.22], [-1.4, 5.91, 20.69], [-4.19, 5.9, 20.63], [-4.14, 1.89, 20.69], [-1.38, 1.9, 20.67], [-2.79, 3.91, 21.99], [-2.8, 7.88, 21.93], [-5.6, 1.95, 21.97], [-5.55, 5.87, 21.97], [-5.57, 3.91, 21.94], [-5.58, 7.87, 22.04], [-4.24, 2.09, 23.6], [-1.39, 2.05, 23.52], [-1.37, 5.84, 23.56], [-4.18, 5.82, 23.41], [-5.57, 7.88, 24.65], [-5.57, 3.91, 24.64], [-2.81, 6.0, 24.75], [-2.82, 1.9, 24.81], [-2.85, 0.0, 24.54], [-2.76, 4.08, 25.24], [-4.46, 5.9, 26.21], [-0.39, 2.22, 26.36], [-9.95, 2.05, 6.95], [-6.82, 5.78, 6.95], [-0.0, 7.88, 7.88], [-0.03, 3.92, 8.12], [-8.11, 5.9, 8.12], [-8.64, 1.96, 8.11], [-8.38, 7.87, 8.0], [-8.35, 3.89, 8.11], [-7.09, 5.95, 9.61], [-9.94, 5.86, 9.31], [-9.66, 1.87, 9.6], [-6.81, 1.91, 9.33], [-8.38, 3.93, 10.88], [-8.36, 7.92, 10.87], [-0.06, 1.98, 10.84], [-11.1, 5.98, 10.84], [-0.01, 3.87, 10.83], [-11.14, 7.84, 10.85], [-9.76, 1.91, 12.24], [-6.97, 1.91, 12.24], [-6.97, 5.87, 12.25], [-9.76, 5.87, 12.25], [0.0, 7.89, 13.64], [0.0, 3.95, 13.64], [-8.37, 5.95, 13.64], [-8.37, 1.98, 13.64], [-8.37, 7.84, 13.64], [-8.37, 3.88, 13.64], [-6.97, 5.87, 15.03], [-9.76, 5.87, 15.03], [-9.76, 1.91, 15.04], [-6.97, 1.91, 15.04], [-8.37, 3.93, 16.43], [-8.37, 7.92, 16.43], [0.0, 1.98, 16.43], [0.0, 5.95, 16.43], [0.0, 3.88, 16.43], [0.0, 7.84, 16.43], [-9.76, 1.91, 17.82], [-6.97, 1.91, 17.82], [-6.97, 5.87, 17.83], [-9.76, 5.87, 17.83], [0.0, 7.89, 19.22], [0.0, 3.95, 19.22], [-8.37, 5.95, 19.22], [-8.37, 1.98, 19.22], [-8.37, 7.84, 19.22], [-8.37, 3.88, 19.22], [-7.0, 5.91, 20.68], [-9.77, 5.91, 20.67], [-9.74, 1.9, 20.69], [-6.96, 1.91, 20.63], [-8.36, 3.92, 21.99], [-8.36, 7.89, 21.92], [-0.02, 1.93, 21.97], [-11.14, 5.89, 21.98], [-11.15, 3.91, 21.98], [-11.15, 7.87, 22.08], [-9.77, 1.98, 23.55], [-6.96, 2.0, 23.41], [-6.9, 5.72, 23.61], [-9.75, 5.77, 23.54], [-11.15, 7.87, 24.72], [-11.15, 3.91, 24.55], [-8.32, 5.96, 24.8], [-8.35, 1.84, 24.74], [-8.29, 7.81, 24.54], [-8.39, 3.71, 25.27], [-10.77, 5.57, 26.36], [-6.7, 1.89, 26.21], [-10.83, 5.57, 39.13], [-9.47, 4.36, 39.13], [-0.0, 3.88, 37.48], [-10.82, 5.57, 35.82], [-9.47, 4.37, 35.82], [-0.0, 3.89, 34.16], [-10.82, 5.57, 32.49], [-9.47, 4.37, 32.49], [-0.01, 3.89, 30.82], [-10.83, 5.58, 29.25], [-9.45, 4.37, 29.17], [-0.0, 3.89, 27.7], [-8.8, 7.73, 39.13], [-7.44, 6.52, 39.13], [-9.13, 6.05, 37.48], [-8.79, 7.73, 35.82], [-7.44, 6.53, 35.82], [-9.13, 6.05, 34.16], [-8.79, 7.73, 32.49], [-7.44, 6.53, 32.49], [-9.12, 6.05, 30.81], [-8.79, 7.75, 29.19], [-7.43, 6.53, 29.19], [-9.17, 6.08, 27.66], [-9.81, 2.69, 39.13], [-8.45, 1.48, 39.13], [-10.14, 1.0, 37.48], [-9.81, 2.68, 35.82], [-8.45, 1.48, 35.82], [-10.14, 1.0, 34.16], [-9.81, 2.68, 32.49], [-8.45, 1.49, 32.49], [-10.13, 1.01, 30.82], [-9.78, 2.7, 29.17], [-8.45, 1.53, 29.14], [-10.18, 1.08, 27.65], [-5.76, 7.01, 39.13], [-4.4, 5.8, 39.13], [-6.09, 5.33, 37.48], [-5.75, 7.01, 35.82], [-4.4, 5.81, 35.82], [-6.09, 5.33, 34.16], [-5.75, 7.01, 32.49], [-4.4, 5.81, 32.49], [-6.08, 5.32, 30.79], [-5.75, 7.02, 29.16], [-4.38, 5.78, 29.16], [-6.1, 5.42, 27.59], [-6.77, 1.97, 39.13], [-5.41, 0.76, 39.13], [-7.1, 0.28, 37.48], [-6.77, 1.96, 35.82], [-5.41, 0.76, 35.82], [-7.1, 0.28, 34.16], [-6.77, 1.96, 32.49], [-5.41, 0.77, 32.49], [-7.11, 0.3, 30.81], [-6.78, 1.99, 29.16], [-5.41, 0.76, 29.16], [-7.17, 0.31, 27.61], [-7.78, 4.85, 39.13], [-6.43, 3.64, 39.13], [-8.12, 3.16, 37.48], [-7.78, 4.85, 35.82], [-6.42, 3.65, 35.82], [-8.12, 3.17, 34.16], [-7.78, 4.85, 32.49], [-6.43, 3.65, 32.49], [-8.1, 3.17, 30.82], [-7.79, 4.84, 29.14], [-6.43, 3.66, 29.1], [-8.08, 3.22, 27.37], [-2.71, 6.29, 39.13], [-1.36, 5.08, 39.13], [-3.05, 4.61, 37.48], [-2.71, 6.29, 35.82], [-1.35, 5.09, 35.82], [-3.05, 4.61, 34.16], [-2.71, 6.29, 32.49], [-1.36, 5.09, 32.49], [-3.06, 4.6, 30.82], [-2.71, 6.25, 29.14], [-1.38, 5.07, 29.17], [-3.08, 4.55, 27.35], [-3.73, 1.24, 39.13], [-2.37, 0.04, 39.13], [-4.06, 7.49, 37.48], [-3.72, 1.24, 35.82], [-2.37, 0.04, 35.82], [-4.06, 7.49, 34.16], [-3.72, 1.24, 32.49], [-2.37, 0.04, 32.49], [-4.06, 7.47, 30.81], [-3.73, 1.25, 29.19], [-2.37, 0.02, 29.19], [-3.99, 7.46, 27.62], [-4.74, 4.13, 39.13], [-3.38, 2.92, 39.13], [-5.07, 2.44, 37.48], [-4.74, 4.13, 35.82], [-3.38, 2.93, 35.82], [-5.07, 2.45, 34.16], [-4.74, 4.13, 32.49], [-3.38, 2.93, 32.49], [-5.08, 2.45, 30.79], [-4.73, 4.11, 29.1], [-3.37, 2.93, 29.14], [-5.06, 2.35, 27.59], [-0.69, 0.52, 39.13], [-10.48, 7.24, 39.13], [-1.02, 6.77, 37.48], [-0.68, 0.52, 35.82], [-10.48, 7.25, 35.82], [-1.02, 6.77, 34.16], [-0.68, 0.52, 32.49], [-10.48, 7.25, 32.49], [-1.03, 6.76, 30.82], [-0.69, 0.51, 29.2], [-10.48, 7.27, 29.2], [-0.98, 6.69, 27.65], [-1.7, 3.41, 39.13], [-0.34, 2.2, 39.13], [-2.03, 1.72, 37.48], [-1.7, 3.41, 35.82], [-0.34, 2.21, 35.82], [-2.03, 1.72, 34.16], [-1.7, 3.4, 32.49], [-0.34, 2.21, 32.49], [-2.04, 1.73, 30.81], [-1.71, 3.4, 29.17], [-0.34, 2.19, 29.25], [-1.99, 1.69, 27.66]], "relaxed_positions_A": [[-4.37, 2.05, 6.95], [-1.24, 5.78, 6.95], [-5.58, 7.88, 7.88], [-5.61, 3.92, 8.12], [-2.54, 5.9, 8.12], [-3.07, 1.96, 8.11], [-2.81, 7.87, 8.0], [-2.77, 3.89, 8.11], [-1.52, 5.95, 9.61], [-4.36, 5.86, 9.31], [-4.08, 1.87, 9.6], [-1.24, 1.91, 9.33], [-2.8, 3.93, 10.88], [-2.78, 7.92, 10.87], [-5.64, 1.98, 10.84], [-5.52, 5.98, 10.84], [-5.59, 3.87, 10.83], [-5.56, 7.84, 10.85], [-4.18, 1.91, 12.24], [-1.4, 1.91, 12.24], [-1.39, 5.87, 12.25], [-4.19, 5.87, 12.25], [-5.58, 7.89, 13.64], [-5.58, 3.95, 13.64], [-2.79, 5.95, 13.64], [-2.79, 1.98, 13.64], [-2.79, 7.84, 13.64], [-2.79, 3.88, 13.64], [-1.39, 5.87, 15.03], [-4.19, 5.87, 15.03], [-4.18, 1.91, 15.04], [-1.4, 1.91, 15.04], [-2.79, 3.93, 16.43], [-2.79, 7.92, 16.43], [-5.58, 1.98, 16.43], [-5.58, 5.95, 16.43], [-5.58, 3.88, 16.43], [-5.58, 7.84, 16.43], [-4.18, 1.91, 17.82], [-1.4, 1.91, 17.82], [-1.39, 5.87, 17.83], [-4.19, 5.87, 17.83], [-5.58, 7.89, 19.22], [-5.58, 3.95, 19.22], [-2.79, 5.95, 19.22], [-2.79, 1.98, 19.22], [-2.79, 7.84, 19.22], [-2.79, 3.88, 19.22], [-1.41, 5.91, 20.68], [-4.19, 5.9, 20.64], [-4.15, 1.89, 20.68], [-1.39, 1.9, 20.66], [-2.79, 3.91, 21.99], [-2.79, 7.88, 21.94], [-5.58, 1.95, 21.97], [-5.57, 5.88, 21.97], [-5.58, 3.91, 21.96], [-5.58, 7.87, 22.07], [-4.23, 2.08, 23.61], [-1.4, 2.05, 23.52], [-1.39, 5.83, 23.55], [-4.18, 5.81, 23.44], [-5.58, 7.87, 24.68], [-5.58, 3.91, 24.64], [-2.83, 5.97, 24.73], [-2.78, 1.94, 24.8], [-2.81, -0.0, 24.62], [-2.75, 4.06, 25.24], [-4.47, 5.9, 26.24], [-0.39, 2.23, 26.38], [-9.95, 2.05, 6.95], [-6.82, 5.78, 6.95], [-0.0, 7.88, 7.88], [-0.03, 3.92, 8.12], [-8.11, 5.9, 8.12], [-8.64, 1.96, 8.11], [-8.38, 7.87, 8.0], [-8.35, 3.89, 8.11], [-7.09, 5.95, 9.61], [-9.94, 5.86, 9.31], [-9.66, 1.87, 9.6], [-6.81, 1.91, 9.33], [-8.38, 3.93, 10.88], [-8.36, 7.92, 10.87], [-0.06, 1.98, 10.84], [-11.1, 5.98, 10.84], [-0.01, 3.87, 10.83], [-11.14, 7.84, 10.85], [-9.76, 1.91, 12.24], [-6.97, 1.91, 12.24], [-6.97, 5.87, 12.25], [-9.76, 5.87, 12.25], [0.0, 7.89, 13.64], [0.0, 3.95, 13.64], [-8.37, 5.95, 13.64], [-8.37, 1.98, 13.64], [-8.37, 7.84, 13.64], [-8.37, 3.88, 13.64], [-6.97, 5.87, 15.03], [-9.76, 5.87, 15.03], [-9.76, 1.91, 15.04], [-6.97, 1.91, 15.04], [-8.37, 3.93, 16.43], [-8.37, 7.92, 16.43], [0.0, 1.98, 16.43], [0.0, 5.95, 16.43], [0.0, 3.88, 16.43], [0.0, 7.84, 16.43], [-9.76, 1.91, 17.82], [-6.97, 1.91, 17.82], [-6.97, 5.87, 17.83], [-9.76, 5.87, 17.83], [0.0, 7.89, 19.22], [0.0, 3.95, 19.22], [-8.37, 5.95, 19.22], [-8.37, 1.98, 19.22], [-8.37, 7.84, 19.22], [-8.37, 3.88, 19.22], [-7.0, 5.91, 20.68], [-9.76, 5.91, 20.66], [-9.74, 1.9, 20.68], [-6.97, 1.9, 20.65], [-8.36, 3.91, 21.98], [-8.36, 7.89, 21.93], [-0.01, 1.93, 21.97], [-11.15, 5.89, 21.97], [-11.15, 3.91, 21.98], [-11.15, 7.87, 22.08], [-9.77, 1.98, 23.54], [-6.97, 2.01, 23.44], [-6.93, 5.74, 23.61], [-9.76, 5.76, 23.52], [-11.15, 7.87, 24.73], [-11.15, 3.91, 24.55], [-8.37, 5.89, 24.8], [-8.33, 1.85, 24.73], [-8.34, 7.82, 24.62], [-8.41, 3.76, 25.25], [-10.77, 5.58, 26.38], [-6.69, 1.91, 26.25], [-10.82, 5.58, 39.21], [-9.47, 4.38, 39.21], [-0.0, 3.9, 37.56], [-10.82, 5.58, 35.9], [-9.46, 4.38, 35.9], [-0.0, 3.9, 34.24], [-10.82, 5.58, 32.57], [-9.47, 4.39, 32.57], [-0.0, 3.9, 30.91], [-10.82, 5.6, 29.32], [-9.47, 4.41, 29.23], [-0.0, 3.9, 27.76], [-8.8, 7.75, 39.21], [-7.44, 6.54, 39.21], [-9.13, 6.06, 37.56], [-8.79, 7.75, 35.9], [-7.44, 6.55, 35.9], [-9.13, 6.06, 34.24], [-8.79, 7.74, 32.57], [-7.44, 6.55, 32.57], [-9.13, 6.07, 30.92], [-8.78, 7.76, 29.24], [-7.42, 6.54, 29.24], [-9.16, 6.08, 27.7], [-9.81, 2.7, 39.21], [-8.45, 1.49, 39.21], [-10.14, 1.02, 37.56], [-9.81, 2.7, 35.9], [-8.45, 1.5, 35.9], [-10.14, 1.02, 34.24], [-9.81, 2.7, 32.57], [-8.45, 1.5, 32.57], [-10.13, 1.02, 30.9], [-9.79, 2.72, 29.22], [-8.45, 1.54, 29.19], [-10.2, 1.12, 27.71], [-5.75, 7.03, 39.21], [-4.4, 5.82, 39.21], [-6.09, 5.34, 37.56], [-5.75, 7.02, 35.9], [-4.39, 5.82, 35.9], [-6.09, 5.34, 34.24], [-5.75, 7.02, 32.57], [-4.4, 5.83, 32.57], [-6.09, 5.34, 30.88], [-5.75, 7.03, 29.21], [-4.38, 5.8, 29.23], [-6.07, 5.41, 27.67], [-6.77, 1.98, 39.21], [-5.41, 0.77, 39.21], [-7.1, 0.3, 37.56], [-6.76, 1.98, 35.9], [-5.41, 0.78, 35.9], [-7.1, 0.3, 34.24], [-6.76, 1.98, 32.57], [-5.41, 0.78, 32.57], [-7.08, 0.3, 30.91], [-6.78, 2.0, 29.23], [-5.41, 0.78, 29.21], [-7.17, 0.34, 27.69], [-7.78, 4.86, 39.21], [-6.42, 3.66, 39.21], [-8.11, 3.18, 37.56], [-7.78, 4.86, 35.9], [-6.42, 3.66, 35.9], [-8.11, 3.18, 34.24], [-7.78, 4.86, 32.57], [-6.42, 3.66, 32.57], [-8.11, 3.19, 30.91], [-7.79, 4.85, 29.18], [-6.43, 3.67, 29.16], [-8.07, 3.23, 27.39], [-2.71, 6.31, 39.21], [-1.35, 5.1, 39.21], [-3.04, 4.62, 37.56], [-2.71, 6.3, 35.9], [-1.35, 5.1, 35.9], [-3.04, 4.62, 34.24], [-2.71, 6.3, 32.57], [-1.35, 5.11, 32.57], [-3.05, 4.62, 30.91], [-2.71, 6.27, 29.19], [-1.37, 5.09, 29.22], [-3.09, 4.57, 27.39], [-3.73, 1.26, 39.21], [-2.37, 0.05, 39.21], [-4.06, 7.5, 37.56], [-3.72, 1.26, 35.9], [-2.37, 0.06, 35.9], [-4.06, 7.51, 34.24], [-3.72, 1.26, 32.57], [-2.37, 0.06, 32.57], [-4.08, 7.51, 30.91], [-3.74, 1.27, 29.24], [-2.38, 0.05, 29.24], [-3.99, 7.46, 27.69], [-4.74, 4.14, 39.21], [-3.38, 2.94, 39.21], [-5.07, 2.46, 37.56], [-4.74, 4.14, 35.9], [-3.38, 2.94, 35.9], [-5.07, 2.46, 34.24], [-4.74, 4.14, 32.57], [-3.38, 2.94, 32.57], [-5.07, 2.47, 30.88], [-4.73, 4.13, 29.16], [-3.37, 2.95, 29.18], [-5.09, 2.39, 27.67], [-0.68, 0.54, 39.21], [-10.48, 7.26, 39.21], [-1.02, 6.78, 37.56], [-0.68, 0.54, 35.9], [-10.48, 7.27, 35.9], [-1.02, 6.79, 34.24], [-0.68, 0.54, 32.57], [-10.48, 7.27, 32.57], [-1.03, 6.79, 30.9], [-0.69, 0.52, 29.24], [-10.47, 7.29, 29.24], [-0.96, 6.68, 27.71], [-1.7, 3.42, 39.21], [-0.34, 2.22, 39.21], [-2.03, 1.74, 37.56], [-1.69, 3.42, 35.9], [-0.34, 2.22, 35.9], [-2.03, 1.74, 34.24], [-1.69, 3.42, 32.57], [-0.34, 2.22, 32.57], [-2.03, 1.74, 30.92], [-1.69, 3.4, 29.23], [-0.34, 2.2, 29.32], [-2.0, 1.72, 27.7]], "largest_force_eV_per_A": 0.072}, "notes_on_the_results": {"warnings": ["BaSrTi₂O₆'s bare levels, and so the dipole, are those of its partly filled plane, and may be far from a real surface's. So may the line-up, where the crystals hardly bond.", "The Fermi level has reached r²SCAN's own conduction band, whose carriers hold it back, so the barriers are less sure. The edges are read just behind the relaxed atoms.", "The crystals have begun to react or mix, and the values include that. These atoms have lost at least half of their shortest bonds to their own crystal, and are bonded to the other: 2 O of BaSrTi₂O₆ (from Ti to Ta)."]}, "run_times": ["structure search with the learned potential PET-MAD and D3 (272 atoms): 910 s on 16 vCPUs (AMD EPYC).", "r²SCAN+rVV10 potentials and edges of a bulk crystal in our DFT code (10 atoms): 10 s on 16 vCPUs (AMD EPYC).", "HSE06 band edges of a bulk crystal in our DFT code (10 atoms): 11 s on 16 vCPUs (AMD EPYC).", "r²SCAN+rVV10 relaxation of a slab in our DFT code, 5 runs (132 to 272 atoms): 111 to 1,331 s each on 16 vCPUs (AMD EPYC, Intel Xeon).", "r²SCAN+rVV10 single point of a slab in our DFT code, 2 runs (272 atoms): 399 to 446 s each on 60 vCPUs (Intel Xeon).", "r²SCAN+rVV10 single point of a slab in our DFT code, 3 runs (132 to 140 atoms): 105 to 525 s each on 16 vCPUs (AMD EPYC)."]}